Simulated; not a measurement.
{"formula": "LaAl2C2", "space_group": "P-3m1", "property": "plasma frequency and Fermi velocity", "method": {"name": "r²SCAN", "program": "The DFT code and BoltzTraP2 26.3.1", "known_error": "In our tests on 28 metals, its plasma frequencies missed the measured ones by 13% in the median and were mostly too high, most of all in the magnets Fe and FeSn, at 1.7 and 2.6 times the measured."}, "notes": ["BoltzTraP2 interpolated the bands from 360 irreducible k-points. The sums over the Fermi surface are at 300 K, without spin–orbit coupling. The plasma frequency is Drude's, unscreened. All electrons are taken to have one mean free path λ, which isn't calculated. Correlations that make electrons heavier are left out."], "structure": {"cell": {"a": 3.5, "c": 6.601}, "sites": [["La", "1a", 0, 0, 0], ["Al", "2d", "1/3", "2/3", 0.3714], ["C", "2d", "1/3", "2/3", 0.6953]], "relaxed_in": "r²SCAN", "starting_structure": "a guess, made by putting other elements into a known structure and scaling its cell"}, "values": {"plasma_frequency_eV": 4.53, "rms_fermi_velocity_1e5_m_per_s": 7.06, "resistivity_times_mean_free_path_1e-16_ohm_m2": 17.2, "lowest_plasma_frequency_eV": 1.28, "highest_plasma_frequency_eV": 5.47, "resistivity_times_mean_free_path_along_best_axis_1e-16_ohm_m2": 11.9, "resistivity_times_mean_free_path_along_worst_axis_1e-16_ohm_m2": 160}, "ground_state": {"method": "r²SCAN", "program": "dft", "energy_above_hull_meV_per_atom": 0, "magnetic_order": "none"}, "notes_on_the_results": {"notes": ["The plasma frequency is 5.47 eV in the ab plane and 1.28 along c, with a root mean square of 4.53. On their own k-mesh, these sums have 0.22 states per eV and atom at the Fermi level.", "The resistivity times λ is 11.9 × 10⁻¹⁶ Ω m² in the ab plane and 160 along c, with a harmonic mean of 17.2."]}, "run_times": {"this_property": ["r²SCAN single point with band energies, 3 runs (5 atoms, 726 k-points): from 9 s (bands at 126 k-points) to 13 s (bands at 320 k-points) on 4 vCPUs (AMD EPYC), summing to 33 s.", "BoltzTraP2, band interpolation and Boltzmann transport, 2 runs (5 atoms, 1 band): 4 s (360 irreducible k-points) and 5 s (126 irreducible k-points) on 4 vCPUs (Intel Xeon).", "Together these used 2.8 vCPU-minutes."]}}